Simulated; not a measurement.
{"subject": "Diffusion of Nb's own atoms along the Σ5 (210)[001] symmetric tilt boundary of Nb (bcc)", "series": ["Solutes and the host's own atoms diffusing along the Σ5 (210)[001] symmetric tilt boundary of Nb (bcc), in which the moving element changes", "Diffusion of the host's own atoms along grain boundaries of Nb (bcc), in which the boundary changes", "Diffusion of the host's own atoms along the Σ5 (210)[001] symmetric tilt boundary of metals, in which the host changes"], "method": "Plane-wave PAW r²SCAN, at a cutoff of 330 eV, with no spin–orbit coupling, zero-point energy, tunnelling or entropy. The periodic cell has 136 sites and one defect, 9.9 Å from its images. Its size is fixed, as are the atoms at its second boundary, 12.7 Å away. The perfect crystal's cell has 128 sites, and meshes that are about as dense. A learned potential proposed the defect's forms and the hops between them, some of several atoms at once, within about 4.5 Å of the boundary. An optimiser of ours then relaxed on r²SCAN's forces the forms that might be lowest, and the forms and saddles of the lowest routes, aiming at 0.03 eV/Å, on 4 k-points and with a Gaussian smearing of 0.25 eV. Those runs had no spin. For some lesser hop it found only a path that stays under the route's top, and no saddle. Hops in which atoms pass from site to site in a ring round the cell were left out. Each relaxed hop was traced from end to end, in steps that move no atom by more than about 1 Å, so a short one may have no points but its ends and its top. No frequencies were calculated. Each energy is a single point on 24 k-points, with a search for lower electronic states, extrapolated from a smearing of 0.15 eV. There the program solves a few k-points and interpolates to the rest, and the search's trials take a coarser mesh. The other methods are such single points on r²SCAN's deciding structures, on 24 k-points, scaled to their own volume of Nb: PBEsol (300 eV, lengths × 0.99) and RPBE (300 eV, lengths × 1.0079). Lengths, charges and moments are r²SCAN's. A route is a chain of hops that carries the defect on without end, at least partly along the named direction, and its migration barrier is its highest point over that defect's lowest form. An activation energy adds the cost of forming that defect, with the host's atoms taken from or given to the perfect crystal.", "known_errors": "In random cases without a gap, a second search, twice as hard and on another potential, changed the easiest direction's value by 0.03 eV on average (2% of the mean value), and by over 0.1 eV in 4 of 32, and the other direction's by 0.02 eV on average (1% of the mean value), and by over 0.1 eV in 3 of 32. In tests, mostly of metals' grain boundaries, a new search in a cell of about twice the area changed the easiest direction's value by 0.15 eV on average (8% of the mean value), and by over 0.1 eV in 7 of 12, and the other direction's by 0.13 eV on average (6% of the mean value), and by over 0.1 eV in 3 of 11. One ordered boundary or interface at 0 K isn't a real one, which is more disordered and has many routes.", "lab_check": "This sort missed its lab check, of activation energies in metals. Differences between guests in one metal were off by 0.41 eV, or 148% of their measured size. Differences between metals' self-diffusion were off by 0.50 eV, or 54% of their measured size. Most guests' measurements are of the triple product, which includes segregation, and were compared with the route's top over the guest in the perfect crystal. The median of three of our higher-energy boundaries stood for a polycrystal. Each was taken in its easiest direction, though a real polycrystal needs the harder ones too.", "clean_boundary": {"method": "r²SCAN", "crystal": "bcc", "sigma": 5, "disorientation_deg": 36.87, "energy_J_m2": 1.2, "excess_volume_A": 0.17, "work_of_separation_J_m2": 3.57, "roomiest_hole_radius_A": 2.18, "roomiest_hole_radius_in_the_bulk_A": 1.85, "repeat_in_coincidence_cells": 1, "found_by": "A search of 3,015 trials on interatomic potentials, ranked by the learned PET-MAD, varied the grains' slide, the boundary's number of atoms and its repeat, at the crystal's composition. r²SCAN relaxed the lowest candidates, and this is the lowest of those that ended soundly, or the simplest that ties with it."}, "doubts": ["Some of these results are doubtful; see the notes after them."], "in_the_perfect_crystal": [{"defect": "the Nb vacancy", "searched": {"PET-MAD": {"starts": 5, "forms": 1, "paths": 2}, "r²SCAN": {"forms": 1, "paths": 1}}, "forms": [{"form": "A", "emptiest_Nb_site_before_it_was_emptied": {"neighbours_A": {"Nb": [2.86, 2.86, 2.86, 2.86, 2.86, 2.86, 2.86, 2.86, 3.3, 3.3, 3.3, 3.3, 3.3, 3.3]}, "next_atom_beyond_those_A": 4.67, "Voronoi_volume_A3": 18.0}, "nearest_atom_to_that_site_now_A": 2.72, "over_the_lowest_form_eV": {"r²SCAN": 0.0}}], "formation_energy_eV": {"r²SCAN": 2.8, "PBEsol": 2.87, "RPBE": 2.64}, "main_hops": [{"hop": 1, "between_forms": ["A", "A"], "atoms_that_move_A": [["Nb", 2.6]], "Nb_at_the_top": {"neighbours_A": {"Nb": [2.83, 2.83, 2.83, 2.83, 2.83, 2.83]}, "next_atom_beyond_those_A": 3.49, "Voronoi_volume_A3": 22.1, "Bader_charge_e": 0.1}}], "lowest_route_in_any_direction": {"hops_in_a_repeat": 1, "repeat_A": 2.86, "highest_hop": 1}}, {"defect": "the Nb interstitial", "searched": {"PET-MAD": {"starts": 35, "forms": 2, "paths": 166}, "r²SCAN": {"forms": 1, "paths": 4, "further_tops_looked_at": 3}}, "forms": [{"form": "A", "Nb_atom_farthest_off_a_site": {"neighbours_A": {"Nb": [2.44, 2.44, 2.77, 2.77, 2.78, 2.82, 2.83, 2.83]}, "next_atom_beyond_those_A": 3.57, "Voronoi_volume_A3": 16.4, "from_the_nearest_Nb_site_A": 1.34, "Bader_charge_e": -0.37}, "host_atoms_well_off_their_sites": 3, "over_the_lowest_form_eV": {"r²SCAN": 0.0}}], "formation_energy_eV": {"r²SCAN": 3.86, "PBEsol": 4.25, "RPBE": 3.93}, "main_hops": [{"hop": 1, "between_forms": ["A", "A"], "atoms_that_move_A": [["Nb", 2.38], ["Nb", 1.29], ["Nb", 1.03], ["Nb", 0.93], ["Nb", 0.91]], "Nb_at_the_top": {"neighbours_A": {"Nb": [2.35, 2.47, 2.57, 2.63, 2.83, 2.92, 2.97]}, "next_atom_beyond_those_A": 3.17, "Voronoi_volume_A3": 16.2, "Bader_charge_e": -0.41}, "top_over_its_two_ends_eV": {"r²SCAN": [0.22, 0.22]}, "top_over_the_lowest_form_eV": {"r²SCAN": 0.22}}], "lowest_route_in_any_direction": {"hops_in_a_repeat": 2, "repeat_A": 2.73, "highest_hop": 1, "migration_barrier_eV": {"r²SCAN": 0.22, "PBEsol": 0.21, "RPBE": 0.23}}}], "at_the_boundary": [{"defect": "the Nb vacancy", "searched": {"PET-OMAT": {"starts": 27, "forms": 5, "paths": 27}, "r²SCAN": {"forms": 5, "paths": 4, "further_tops_looked_at": 3}}, "forms": [{"form": "A", "emptiest_Nb_site_before_it_was_emptied": {"height_A": 0.0, "neighbours_A": {"Nb": [2.59, 2.59, 2.84, 2.84, 2.87, 2.87, 3.07, 3.07, 3.11, 3.11, 3.3, 3.3]}, "next_atom_beyond_those_A": 4.17, "Voronoi_volume_A3": 17.7}, "nearest_atom_to_that_site_now_A": 2.0, "over_the_lowest_form_eV": {"r²SCAN": 0.0}}, {"form": "B", "emptiest_Nb_site_before_it_was_emptied": {"height_A": 2.09, "neighbours_A": {"Nb": [2.59, 2.76, 2.76, 2.79, 2.84, 2.84, 2.88, 3.1, 3.2, 3.25, 3.3, 3.3]}, "next_atom_beyond_those_A": 3.52, "Voronoi_volume_A3": 17.5}, "nearest_atom_to_that_site_now_A": 1.8, "over_the_lowest_form_eV": {"r²SCAN": 0.26}}, {"form": "C", "emptiest_Nb_site_before_it_was_emptied": {"height_A": 1.21, "neighbours_A": {"Nb": [2.58, 2.68, 2.84, 2.84, 2.96, 3.07, 3.1, 3.15]}, "next_atom_beyond_those_A": 3.3, "Voronoi_volume_A3": 19.0}, "nearest_atom_to_that_site_now_A": 1.79, "over_the_lowest_form_eV": {"r²SCAN": 0.56}}, {"form": "D", "emptiest_Nb_site_before_it_was_emptied": {"height_A": 3.38, "neighbours_A": {"Nb": [2.68, 2.8, 2.82, 2.86, 2.88, 2.91, 2.92, 2.96, 3.25, 3.26, 3.3, 3.3, 3.35]}, "next_atom_beyond_those_A": 3.74, "Voronoi_volume_A3": 18.0}, "nearest_atom_to_that_site_now_A": 2.05, "over_the_lowest_form_eV": {"r²SCAN": 1.4}}, {"form": "E", "emptiest_Nb_site_before_it_was_emptied": {"height_A": 2.56, "neighbours_A": {"Nb": [2.79, 2.8, 2.88, 2.88, 2.94, 2.98, 3.03, 3.11, 3.15, 3.17, 3.3, 3.3, 3.35, 3.39]}, "next_atom_beyond_those_A": 4.34, "Voronoi_volume_A3": 18.8}, "nearest_atom_to_that_site_now_A": 2.31, "over_the_lowest_form_eV": {"r²SCAN": 1.48}}], "formation_energy_eV": {"r²SCAN": 1.08, "PBEsol": 1.08, "RPBE": 1.0}, "main_hops": [{"hop": 1, "between_forms": ["A", "B"], "atoms_that_move_A": [["Nb", 1.21]], "Nb_at_the_top": {"height_A": 0.87, "neighbours_A": {"Nb": [2.83, 2.83, 2.84, 2.92, 2.96, 3.03, 3.15, 3.25, 3.32, 3.38, 3.43, 3.46]}, "next_atom_beyond_those_A": 3.83, "Voronoi_volume_A3": 21.3, "Bader_charge_e": 0.11}, "top_over_its_two_ends_eV": {"r²SCAN": [0.28, 0.02]}, "top_over_the_lowest_form_eV": {"r²SCAN": 0.28}}, {"hop": 2, "between_forms": ["C", "C"], "atoms_that_move_A": [["Nb", 1.0]], "Nb_at_the_top": {"height_A": 0.11, "neighbours_A": {"Nb": [2.74, 2.77, 2.91]}, "next_atom_beyond_those_A": 3.26, "Voronoi_volume_A3": 24.0, "Bader_charge_e": 0.31}, "top_over_its_two_ends_eV": {"r²SCAN": [0.0, 0.0]}, "top_over_the_lowest_form_eV": {"r²SCAN": 0.56}}, {"hop": 3, "between_forms": ["B", "C"], "atoms_that_move_A": [["Nb", 2.35], ["Nb", 0.82], ["Nb", 0.8]], "Nb_at_the_top": {"height_A": 1.82, "neighbours_A": {"Nb": [2.68, 2.74, 2.76, 2.76, 2.85, 2.94, 3.19, 3.33, 3.37]}, "next_atom_beyond_those_A": 3.5, "Voronoi_volume_A3": 20.3, "Bader_charge_e": -0.06}, "top_over_its_two_ends_eV": {"r²SCAN": [0.38, 0.08]}, "top_over_the_lowest_form_eV": {"r²SCAN": 0.64}}, {"hop": 4, "between_forms": ["A", "C"], "atoms_that_move_A": [["Nb", 3.14]], "Nb_at_the_top": {"height_A": 0.51, "neighbours_A": {"Nb": [2.56, 2.62, 2.62, 2.82, 3.06, 3.25, 3.25]}, "next_atom_beyond_those_A": 3.58, "Voronoi_volume_A3": 21.5, "Bader_charge_e": -0.01}, "top_over_its_two_ends_eV": {"r²SCAN": [1.42, 0.86]}, "top_over_the_lowest_form_eV": {"r²SCAN": 1.42}}], "lowest_route_along_[001]": {"hops_in_a_repeat": 5, "repeat_A": {"[001]": 6.61, "[1-20]": 0.0}, "highest_hop": 3, "migration_barrier_eV": {"r²SCAN": 0.64, "PBEsol": 0.63, "RPBE": 0.57}}, "lowest_route_along_[1-20]": {"hops_in_a_repeat": 2, "repeat_A": {"[001]": 0.0, "[1-20]": 7.39}, "highest_hop": 4, "migration_barrier_eV": {"r²SCAN": 1.42, "PBEsol": 1.48, "RPBE": 1.37}}}, {"defect": "the Nb interstitial", "searched": {"PET-OMAT": {"starts": 117, "forms": 7, "paths": 49}, "r²SCAN": {"forms": 5, "paths": 3, "further_tops_looked_at": 4}}, "forms": [{"form": "A", "Nb_atom_farthest_off_a_site": {"height_A": 0.97, "neighbours_A": {"Nb": [2.62, 2.67, 2.67, 2.73, 2.8, 2.91, 2.97, 3.25, 3.25]}, "next_atom_beyond_those_A": 3.49, "Voronoi_volume_A3": 18.6, "from_the_nearest_Nb_site_A": 1.47, "Bader_charge_e": -0.01}, "host_atoms_well_off_their_sites": 2, "over_the_lowest_form_eV": {"r²SCAN": 0.0}}, {"form": "B", "Nb_atom_farthest_off_a_site": {"height_A": 0.71, "neighbours_A": {"Nb": [2.63, 2.66, 2.71, 2.74, 2.77, 2.77, 2.91, 3.03, 3.22]}, "next_atom_beyond_those_A": 3.44, "Voronoi_volume_A3": 17.7, "from_the_nearest_Nb_site_A": 1.52, "Bader_charge_e": -0.22}, "host_atoms_well_off_their_sites": 3, "over_the_lowest_form_eV": {"r²SCAN": 0.01}}, {"form": "C", "Nb_atom_farthest_off_a_site": {"height_A": 0.8, "neighbours_A": {"Nb": [2.39, 2.51, 2.76, 2.79, 2.8, 2.89, 2.91, 2.97]}, "next_atom_beyond_those_A": 3.08, "Voronoi_volume_A3": 16.6, "from_the_nearest_Nb_site_A": 1.24, "Bader_charge_e": -0.4}, "host_atoms_well_off_their_sites": 2, "over_the_lowest_form_eV": {"r²SCAN": 0.78}}, {"form": "D", "Nb_atom_farthest_off_a_site": {"height_A": 1.1, "neighbours_A": {"Nb": [2.41, 2.49, 2.72, 2.77, 2.87, 2.89, 2.92, 3.04]}, "next_atom_beyond_those_A": 3.14, "Voronoi_volume_A3": 16.6, "from_the_nearest_Nb_site_A": 1.21, "Bader_charge_e": -0.3}, "host_atoms_well_off_their_sites": 2, "over_the_lowest_form_eV": {"r²SCAN": 0.78}}, {"form": "E", "Nb_atom_farthest_off_a_site": {"height_A": 0.83, "neighbours_A": {"Nb": [2.39, 2.51]}, "next_atom_beyond_those_A": 2.78, "Voronoi_volume_A3": 16.7, "from_the_nearest_Nb_site_A": 1.22, "Bader_charge_e": -0.35}, "host_atoms_well_off_their_sites": 2, "over_the_lowest_form_eV": {"r²SCAN": 0.79}}], "formation_energy_eV": {"r²SCAN": 0.65, "PBEsol": 0.79, "RPBE": 0.64}, "main_hops": [{"hop": 1, "between_forms": ["B", "B"], "atoms_that_move_A": [["Nb", 0.82]], "Nb_at_the_top": {"height_A": 1.13, "neighbours_A": {"Nb": [2.63, 2.66, 2.69, 2.7, 2.86, 2.91, 3.06, 3.1]}, "next_atom_beyond_those_A": 3.36, "Voronoi_volume_A3": 18.6, "Bader_charge_e": 0.03}, "top": "Its higher end, as no barrier was found between the two.", "top_over_its_two_ends_eV": {"r²SCAN": [0.0, 0.0]}, "top_over_the_lowest_form_eV": {"r²SCAN": 0.01}}, {"hop": 2, "between_forms": ["A", "D"], "atoms_that_move_A": [["Nb", 2.31], ["Nb", 1.23], ["Nb", 0.96]], "Nb_at_the_top": {"height_A": 1.19, "neighbours_A": {"Nb": [2.46, 2.6, 2.62, 2.7, 2.78, 2.85, 2.98, 3.06]}, "next_atom_beyond_those_A": 3.49, "Voronoi_volume_A3": 17.4, "Bader_charge_e": -0.36}, "top_over_its_two_ends_eV": {"r²SCAN": [1.09, 0.31]}, "top_over_the_lowest_form_eV": {"r²SCAN": 1.09}}, {"hop": 3, "between_forms": ["A", "D"], "atoms_that_move_A": [["Nb", 2.92], ["Nb", 2.58], ["Nb", 1.31], ["Nb", 1.01], ["Nb", 0.87]], "Nb_at_the_top": {"height_A": 1.69, "neighbours_A": {"Nb": [2.47, 2.59, 2.64, 2.73, 2.81, 2.83, 2.84, 3.02, 3.14, 3.15]}, "next_atom_beyond_those_A": 3.54, "Voronoi_volume_A3": 16.3, "Bader_charge_e": -0.38}, "top_over_its_two_ends_eV": {"r²SCAN": [1.73, 0.94]}, "top_over_the_lowest_form_eV": {"r²SCAN": 1.73}}], "lowest_route_along_[001]": {"hops_in_a_repeat": 1, "repeat_A": {"[001]": 3.3, "[1-20]": 0.0}, "highest_hop": 1, "migration_barrier_eV": {"r²SCAN": 0.01, "PBEsol": 0.02, "RPBE": 0.01}}, "lowest_route_along_[1-20]": {"hops_in_a_repeat": 2, "repeat_A": {"[001]": 0.0, "[1-20]": 7.39}, "highest_hop": 3, "migration_barrier_eV": {"r²SCAN": 1.73, "PBEsol": 1.73, "RPBE": 1.64}}}], "result": {"in the perfect crystal": {"carried_in_r²SCAN_by": "the Nb vacancy", "activation_energy_eV": {"r²SCAN": 3.22, "PBEsol": 3.26, "RPBE": 3.07}}, "along [001]": {"carried_in_r²SCAN_by": "the Nb interstitial", "activation_energy_eV": {"r²SCAN": 0.66, "PBEsol": 0.8, "RPBE": 0.65}}, "along [1-20]": {"carried_in_r²SCAN_by": "the Nb interstitial", "activation_energy_eV": {"r²SCAN": 2.37, "PBEsol": 2.52, "RPBE": 2.28}}, "easiest_direction_less_the_perfect_crystal_eV": {"r²SCAN": -2.56, "PBEsol": -2.46, "RPBE": -2.42}, "agreement": "The methods agree on the sign. In r²SCAN, PBEsol and RPBE the activation energy is lower along the boundary. They span 0.14 eV, or 5% of the largest.", "log10_rates": {"about": "The common logarithm of (kT/h) exp(−E/kT), per second, with that activation energy as E. The prefactor is assumed, and entropies and correlation are left out, so it may be off by a few powers of ten.", "at_100_C": {"easiest direction": {"r²SCAN": 4.0, "PBEsol": 2.1, "RPBE": 4.1, "spread": 2.0}, "perfect crystal": {"r²SCAN": -30.6, "PBEsol": -31.1, "RPBE": -28.6, "spread": 2.5}}, "at_400_C": {"easiest direction": {"r²SCAN": 8.2, "PBEsol": 7.2, "RPBE": 8.3, "spread": 1.1}, "perfect crystal": {"r²SCAN": -11.0, "PBEsol": -11.3, "RPBE": -9.8, "spread": 1.5}}}}, "structures": {"of": "the Nb interstitial, at the boundary, relaxed in r²SCAN", "cell_A": [[6.6069, 7.3867, 0.0], [-6.6069, 7.3867, 0.0], [0.0, 0.0, 25.4443]], "boundary_at_z_A": 12.72, "symbols": "Nb Nb Nb Nb Nb Nb Nb Nb Nb Nb Nb Nb Nb Nb Nb Nb Nb Nb Nb Nb Nb Nb Nb Nb Nb Nb Nb Nb Nb Nb Nb Nb Nb Nb Nb Nb Nb Nb Nb Nb Nb Nb Nb Nb Nb Nb Nb Nb Nb Nb Nb Nb Nb Nb Nb Nb Nb Nb Nb Nb Nb Nb Nb Nb Nb Nb Nb Nb Nb Nb Nb Nb Nb Nb Nb Nb Nb Nb Nb Nb Nb Nb Nb Nb Nb Nb Nb Nb Nb Nb Nb Nb Nb Nb Nb Nb Nb Nb Nb Nb Nb Nb Nb Nb Nb Nb Nb Nb Nb Nb Nb Nb Nb Nb Nb Nb Nb Nb Nb Nb Nb Nb Nb Nb Nb Nb Nb Nb Nb Nb Nb Nb Nb Nb Nb Nb Nb", "lowest_form_A": [[-3.3, 7.98, 0.0], [-1.65, 13.02, 0.0], [-1.21, 10.24, 1.21], [-2.09, 10.24, 24.23], [0.0, 0.59, 0.0], [1.65, 5.63, 0.0], [2.09, 2.85, 1.21], [1.21, 2.85, 24.23], [0.0, 7.98, 0.0], [1.65, 13.02, 0.0], [2.09, 10.24, 1.21], [1.21, 10.24, 24.23], [3.3, 7.98, 0.0], [4.96, 13.02, 0.0], [5.4, 10.24, 1.21], [4.51, 10.24, 24.23], [-3.1, 12.49, 2.07], [-1.53, 7.35, 2.55], [-3.12, 9.48, 3.35], [-1.48, 11.72, 4.16], [-3.18, 13.96, 4.87], [-1.53, 8.74, 5.56], [-3.18, 10.95, 6.32], [-1.55, 13.2, 7.09], [-3.22, 7.96, 7.81], [-1.58, 10.2, 8.53], [-3.27, 12.44, 9.16], [-1.59, 14.5, 10.21], [-3.33, 9.4, 10.55], [-0.01, 11.76, 12.07], [-3.38, 14.38, 12.99], [-1.65, 9.23, 12.74], [-1.72, 12.19, 14.22], [-0.05, 9.86, 14.86], [-1.71, 15.05, 15.38], [-0.08, 12.85, 16.27], [-1.74, 10.53, 16.97], [-0.1, 8.29, 17.71], [-1.76, 13.49, 18.4], [-0.14, 11.22, 19.16], [-1.79, 8.97, 19.9], [-0.14, 14.17, 20.6], [-1.84, 11.91, 21.3], [-0.2, 9.62, 22.08], [-1.77, 7.44, 22.91], [-0.2, 12.57, 23.38], [0.2, 5.11, 2.06], [1.77, -0.04, 2.55], [0.18, 2.09, 3.34], [1.83, 4.34, 4.14], [0.13, 6.6, 4.87], [1.77, 1.33, 5.54], [0.12, 3.54, 6.29], [1.74, 5.84, 7.04], [0.08, 0.53, 7.79], [1.72, 2.78, 8.44], [0.04, 5.03, 9.09], [1.72, 7.15, 10.23], [0.02, 1.97, 10.54], [3.94, 4.46, 11.75], [-0.03, 6.95, 13.06], [1.66, 1.98, 12.67], [1.63, 4.8, 14.01], [3.25, 2.49, 14.81], [1.59, 7.62, 15.44], [3.22, 5.44, 16.23], [1.56, 3.16, 16.93], [3.2, 0.92, 17.68], [1.53, 6.09, 18.37], [3.17, 3.84, 19.14], [1.52, 1.59, 19.89], [3.17, 6.77, 20.59], [1.47, 4.52, 21.29], [3.11, 2.24, 22.07], [1.53, 0.06, 22.91], [3.11, 5.18, 23.37], [0.2, 12.49, 2.07], [1.77, 7.35, 2.55], [0.18, 9.49, 3.35], [1.83, 11.72, 4.16], [0.13, 13.95, 4.89], [1.76, 8.75, 5.55], [0.11, 10.96, 6.36], [1.74, 13.2, 7.09], [0.08, 7.99, 7.84], [1.71, 10.19, 8.51], [0.06, 12.43, 9.36], [1.66, 14.51, 10.22], [0.03, 9.47, 10.62], [2.63, 11.81, 11.73], [-0.02, 14.38, 12.93], [1.63, 9.23, 12.74], [1.64, 12.19, 14.22], [3.26, 9.87, 14.81], [1.58, 15.05, 15.37], [3.23, 12.84, 16.23], [1.56, 10.53, 16.98], [3.22, 8.31, 17.69], [1.54, 13.5, 18.4], [3.17, 11.22, 19.14], [1.52, 8.97, 19.91], [3.17, 14.16, 20.59], [1.46, 11.91, 21.31], [3.11, 9.62, 22.07], [1.54, 7.44, 22.91], [3.11, 12.57, 23.37], [3.5, 12.49, 2.06], [5.07, 7.35, 2.55], [3.48, 9.48, 3.34], [5.14, 11.72, 4.14], [3.44, 13.97, 4.88], [5.07, 8.72, 5.53], [3.4, 10.94, 6.31], [5.04, 13.23, 7.05], [3.38, 7.96, 7.79], [5.01, 10.16, 8.43], [3.36, 12.44, 9.17], [4.97, 14.53, 10.24], [3.37, 9.4, 10.54], [5.25, 11.87, 11.39], [3.33, 14.38, 12.99], [4.9, 9.35, 12.68], [4.89, 12.18, 14.03], [6.56, 9.89, 14.75], [4.89, 15.01, 15.44], [6.53, 12.83, 16.2], [4.87, 10.54, 16.93], [6.51, 8.32, 17.66], [4.85, 13.48, 18.37], [6.47, 11.22, 19.11], [4.82, 8.98, 19.89], [6.47, 14.16, 20.6], [4.77, 11.91, 21.29], [6.41, 9.63, 22.07], [4.84, 7.45, 22.91], [6.41, 12.57, 23.37], [1.35, 4.51, 11.34]], "top_of_the_easiest_route_A": [[-3.3, 7.98, 0.0], [-1.65, 13.02, 0.0], [-1.21, 10.24, 1.21], [-2.09, 10.24, 24.23], [0.0, 0.59, 0.0], [1.65, 5.63, 0.0], [2.09, 2.85, 1.21], [1.21, 2.85, 24.23], [0.0, 7.98, 0.0], [1.65, 13.02, 0.0], [2.09, 10.24, 1.21], [1.21, 10.24, 24.23], [3.3, 7.98, 0.0], [4.96, 13.02, 0.0], [5.4, 10.24, 1.21], [4.51, 10.24, 24.23], [-3.1, 12.57, 2.07], [-1.53, 7.44, 2.53], [-3.1, 9.62, 3.37], [-1.46, 11.91, 4.14], [-3.16, 14.17, 4.85], [-1.52, 8.97, 5.54], [-3.16, 11.23, 6.29], [-1.53, 13.5, 7.04], [-3.21, 8.3, 7.74], [-1.56, 10.53, 8.47], [-3.24, 12.84, 9.19], [-1.58, 15.05, 10.09], [-3.25, 9.87, 10.61], [-1.63, 12.2, 11.22], [-3.33, 14.37, 12.5], [-1.63, 9.22, 12.7], [-2.92, 11.78, 13.56], [0.02, 9.46, 14.84], [-1.68, 14.48, 15.23], [-0.03, 12.42, 16.12], [-1.71, 10.19, 16.9], [-0.08, 7.97, 17.6], [-1.74, 13.18, 18.36], [-0.12, 10.94, 19.09], [-1.76, 8.74, 19.88], [-0.13, 13.95, 20.56], [-1.83, 11.72, 21.28], [-0.18, 9.49, 22.09], [-1.77, 7.36, 22.9], [-0.2, 12.49, 23.37], [0.2, 5.18, 2.07], [1.77, 0.06, 2.54], [0.2, 2.24, 3.37], [1.85, 4.52, 4.14], [0.14, 6.77, 4.85], [1.79, 1.59, 5.55], [0.14, 3.84, 6.32], [1.76, 6.1, 7.06], [0.09, 0.94, 7.77], [1.73, 3.16, 8.49], [0.07, 5.44, 9.24], [1.72, 7.64, 10.02], [0.04, 2.51, 10.68], [1.71, 4.79, 11.31], [0.01, 6.96, 12.4], [1.71, 1.9, 12.73], [1.08, 4.44, 13.9], [3.23, 2.03, 14.87], [1.64, 7.13, 15.22], [3.22, 5.05, 16.19], [1.6, 2.77, 16.98], [3.24, 0.58, 17.63], [1.56, 5.82, 18.38], [3.21, 3.55, 19.11], [1.55, 1.33, 19.91], [3.17, 6.57, 20.56], [1.47, 4.34, 21.3], [3.12, 2.1, 22.09], [1.54, -0.04, 22.89], [3.1, 5.11, 23.38], [0.2, 12.57, 2.07], [1.78, 7.45, 2.54], [0.2, 9.62, 3.37], [1.84, 11.91, 4.14], [0.15, 14.16, 4.85], [1.79, 8.97, 5.55], [0.14, 11.22, 6.29], [1.77, 13.49, 7.06], [0.1, 8.3, 7.74], [1.75, 10.54, 8.48], [0.08, 12.85, 9.18], [1.71, 15.04, 10.02], [0.06, 9.87, 10.6], [1.7, 12.19, 11.27], [0.08, 14.39, 12.5], [1.65, 9.27, 12.72], [-0.21, 11.8, 13.43], [3.32, 9.35, 14.91], [1.59, 14.5, 15.23], [3.24, 12.42, 16.35], [1.59, 10.17, 16.96], [3.23, 7.92, 17.65], [1.56, 13.2, 18.37], [3.18, 10.93, 19.15], [1.53, 8.73, 19.9], [3.18, 13.97, 20.58], [1.47, 11.72, 21.3], [3.12, 9.48, 22.1], [1.53, 7.35, 22.89], [3.1, 12.49, 23.38], [3.5, 12.57, 2.07], [5.08, 7.45, 2.54], [3.51, 9.63, 3.38], [5.15, 11.9, 4.15], [3.45, 14.16, 4.85], [5.09, 8.98, 5.56], [3.44, 11.22, 6.32], [5.07, 13.48, 7.08], [3.41, 8.32, 7.78], [5.04, 10.55, 8.52], [3.39, 12.83, 9.24], [5.02, 15.01, 10.0], [3.36, 9.88, 10.67], [4.99, 12.2, 11.5], [3.37, 14.36, 12.42], [4.97, 9.41, 12.8], [5.02, 11.88, 14.2], [6.57, 9.35, 14.92], [4.9, 14.52, 15.19], [6.59, 12.41, 16.35], [4.89, 10.14, 17.03], [6.54, 7.91, 17.66], [4.86, 13.22, 18.41], [6.5, 10.92, 19.15], [4.84, 8.7, 19.92], [6.47, 13.98, 20.57], [4.78, 11.72, 21.32], [6.43, 9.48, 22.1], [4.83, 7.34, 22.9], [6.41, 12.49, 23.38], [-4.22, 4.46, 13.85]]}, "notes_on_the_results": {"doubts": ["For the Nb vacancy, at the boundary: at its highest point along [1-20] the two sides have sheared by 0.5 Å, which one defect couldn't do to a wide boundary, so that barrier may depend on the cell's width.", "For the Nb interstitial, at the boundary: in its lowest form the two sides have sheared by 0.5 Å, which one defect couldn't do to a wide boundary, so its energy depends on the cell's coverage.", "For the Nb interstitial, at the boundary: its highest hop along [1-20] moves 5 atoms at once, by 8.7 Å in all, in a cell only 9.9 Å wide, so its barrier may depend on that width."]}, "run_times": ["search for forms and paths on the learned potential PET-OMAT, 2 runs (135 to 137 atoms): 330 to 468 s each on 16 vCPUs (AMD EPYC, Intel Xeon).", "r²SCAN relaxations of forms, paths and saddles in the DFT code, 29 runs (127 to 137 atoms): 248 to 4,775 s each on 8 vCPUs (AMD EPYC, Intel Xeon).", "search for forms and paths on the learned potential PET-OMAT, 7 runs (135 to 137 atoms): 2 to 71 s each on 8 vCPUs (AMD EPYC, Intel Xeon).", "r²SCAN single point, with a search for lower electronic states, in the DFT code, 22 runs (127 to 137 atoms): 26 to 43 s each on one H100.", "PBEsol stresses of the perfect crystal, for its lattice, in the DFT code (1 atoms): 9 s on 16 vCPUs (AMD EPYC).", "PBEsol single point, with a search for lower electronic states, in the DFT code, 12 runs (127 to 137 atoms): 12 to 22 s each on one H100.", "RPBE stresses of the perfect crystal, for its lattice, in the DFT code (1 atoms): 7 s on 16 vCPUs (AMD EPYC).", "RPBE single point, with a search for lower electronic states, in the DFT code, 12 runs (127 to 137 atoms): 15 to 24 s each on one H100.", "search for forms and paths on the learned potential PET-MAD, 9 runs (127 to 129 atoms): 3 to 3,168 s each on 8 vCPUs (AMD EPYC, Intel Xeon)."]}